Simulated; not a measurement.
{"material": "F-43m CdSe(110) on Pnma MgB₄(101)", "family": "junctions of semiconductors and insulators", "design": {"substrate": "MgB4", "film": "CdSe F-43m", "fit": 1}, "method": "One abrupt interface between two stoichiometric slabs in vacuum, at 0 K, with the film strained to the substrate. Indices are on the axes of each space group's standard setting. Each crystal was relaxed beforehand in r²SCAN+rVV10 in VASP. The learned potential PET-MAD ranked its faces and endings, and with D3 chose the arrangement, and but for magnetic metals and some other magnets set the film's thinning and inner displacements and each slab's far face, which DFT holds as they are. r²SCAN+rVV10 in our DFT code (PAW, 480 eV, dipole correction) relaxed up to 6 Å on each side of the interface, and the same atoms of each slab alone, for up to three pairs of endings. The values are those of the pair with the highest work of separation less the cost of its two cuts, which is the potential's less what the bare slabs gain in DFT. Band edges are those of the unstrained bulk crystals in HSE06, plus any spin–orbit shift from r²SCAN in VASP, lined up by the atoms' potentials in each slab's middle, and followed to the interface along any field there.", "check_against_measurements": {"summary": "The valence offsets were compared with published measurements on 103 pairs, whatever face was measured, and the conduction offsets on 40, many of them derived from measured gaps. They were 0.91 and 0.93 eV off (root mean square). Half of the valence offsets were within 0.38 eV, but 19 missed by over 1 eV, and the worst by 3.9 eV. Sorted afterwards, those with a face that is said to be made neutral by a partly filled plane, or with a warning of a field, did no better than predicting no change, and those with a gap of over 6 eV were about 1.2 eV off. The work and the dipole are unchecked. About a fifth of the library was added after this comparison: most of its magnets, ordered alloys and semimetals, every crystal of over 24 atoms, and those with Pr, Nd or a noble gas.", "properties": {"valence offset": {"bar": "missed, with a mean error in a change of 0.92 eV, against a bar of 0.35 and 1.76 for predicting no change", "least_change_taken_as_resolved": "0.95 eV"}, "conduction offset": {"bar": "missed, with a mean error in a change of 0.70 eV, against a bar of 0.35 and 1.42 for predicting no change", "least_change_taken_as_resolved": "0.95 eV"}}}, "known_limit": "Our DFT code often warns that a k-mesh, which is shifted off Γ, lacks the crystal's symmetry. For 107 bulk crystals with that warning, the HSE06 gaps were within 0.1 eV of VASP's. Its effect on the slabs is untested.", "warnings": ["Nothing tests how far the two crystals would react in time, or whether this interface could be grown. Other faces, endings or oxygen contents can give very different values."], "caution": "Some of these results are doubtful; see the notes after them.", "substrate": {"formula": "MgB4", "space_group": "Pnma", "lattice_lengths_A": [5.467, 4.377, 7.393], "face": "(101)", "cells_in_the_ending": 1, "outer_planes_before_relaxing": "MgB, Mg at 0.5 Å, B₃ at 1.0 Å, B₄ at 1.5 Å", "on_the_relaxed_bare_face": "each element's outermost atom lies at a depth of 0.0 Å for Mg and 0.2 Å for B", "hse06_gap_eV": 0.67, "r2scan_rvv10_gap_without_spin_orbit_coupling_eV": 0.44, "spin_orbit_coupling_included": false, "bare_ionisation_energy_eV": 2.86, "bare_electron_affinity_eV": 2.19}, "film": {"formula": "CdSe", "space_group": "F-43m", "lattice_lengths_A": [6.111, 6.111, 6.111], "face": "(110)", "cells_in_the_ending": 1, "outer_planes_before_relaxing": "CdSe, CdSe at 2.2 Å", "on_the_relaxed_bare_face": "each element's outermost atom lies at a depth of 0.0 Å for Se and 0.7 Å for Cd", "note": "The lattice lengths are the unstrained crystal's, and the bare levels the strained film's.", "hse06_gap_eV": 1.39, "r2scan_rvv10_gap_without_spin_orbit_coupling_eV": 1.01, "spin_orbit_coupling_included": true, "bare_ionisation_energy_eV": 6.16, "bare_electron_affinity_eV": 4.77}, "fit": "3 cells of CdSe(110) on 2 of MgB₄(101), with [1-10] along [010], in 80.5 Å² and 266 atoms; the film is strained by +1.3% and +0.3% in the plane and −0.7% along its normal", "values": {"valence_offset_eV": -1.96, "conduction_offset_eV": -1.24, "work_of_separation_J_per_m2": 1.5, "shortest_distance_across_A": 2.07, "interface_dipole_eV": 1.35, "alignment": "a broken gap (type III), with the lower conduction edge in CdSe and the higher valence edge in MgB₄"}, "standard_errors": {"valence_offset_eV": 0.2, "conduction_offset_eV": 0.2, "interface_dipole_eV": 0.2}, "definitions": {"valence_offset_eV": "The film's valence edge less the substrate's.", "conduction_offset_eV": "The film's conduction edge less the substrate's.", "work_of_separation_J_per_m2": "The energy to part the interface into two relaxed slabs, with the film still strained.", "shortest_distance_across_A": "The shortest distance between an atom of the substrate and one of the film.", "interface_dipole_eV": "How far joining raises the film's levels against the substrate's, from where a common vacuum level puts them.", "standard_errors": "Rough allowances for tied endings, a field in a slab, charge in r²SCAN's bands or a semimetal's gap on the k-mesh. They aren't statistical, and leave out the method's own error."}, "search": ["the learned potential PET-MAD, with D3's dispersion, relaxed 32 placings, and has a work of separation of 1.50 J/m² for this one", "MgB₄ ends, before relaxing and in one cell of its face, in MgB, Mg at 0.5 Å, B₃ at 1.0 Å, B₄ at 1.5 Å", "CdSe ends, before relaxing and in one cell of its face, in CdSe, CdSe at 2.2 Å"], "other_endings": [], "bonding": "shortest distance across 2.07 Å (Se–B, the film's atom first); contacts within 1.17 times their covalent radii and 0.7 Å of both atoms' shortest: Se–B 2.5 per nm² at 2.07–2.09 Å, Cd–B 3.7 per nm² at 2.17–2.53 Å, Se–Mg 3.7 per nm² at 2.68–2.77 Å, Cd–Mg 3.7 per nm² at 2.92–3.16 Å", "structure": {"cell_A": [[4.377, 0.0, 0.0], [0.0, 18.39, 0.0], [0.0, 0.0, 57.6]], "symbols": "B Mg Mg B B B B B B B B B B B B B B Mg Mg B B Mg Mg B B B B B B B B B B B B B B Mg Mg B B Mg Mg B B B B B B B B B B B B B B Mg Mg B B Mg Mg B B B B B B B B B B B B B B Mg Mg B B Mg Mg B B B B B B B B B B B B B B Mg Mg B B Mg Mg B B B B B B B B B B B B B B Mg Mg B B Mg Mg B B B B B B B B B B B B B B Mg Mg B B Mg Mg B B B B B B B B B B B B B B Mg Mg B B Mg Mg B B B B B B B B B B B B B B Mg Mg B B Mg Mg B B B B B B B B B B B B B B Mg Mg B Cd Se Cd Se Cd Se Cd Se Cd Se Cd Se Cd Se Cd Se Cd Se Cd Se Cd Se Cd Se Cd Se Cd Se Cd Se Cd Se Cd Se Cd Se Cd Se Cd Se Cd Se Cd Se Cd Se Cd Se Cd Se Cd Se Cd Se Cd Se Cd Se Cd Se Cd Se Cd Se Cd Se", "substrate_atoms": 200, "positions_from_the_learned_potential_A": [[1.1, 1.34, 6.62], [3.28, 8.07, 6.65], [1.05, 3.66, 6.54], [3.28, 4.79, 7.31], [4.1, 0.98, 7.35], [2.47, 0.98, 7.36], [1.09, 7.32, 7.56], [1.09, 9.06, 7.79], [4.12, 6.3, 7.85], [2.43, 6.3, 7.85], [0.25, 4.69, 8.52], [1.93, 4.69, 8.51], [3.28, 1.93, 8.68], [3.28, 3.66, 8.74], [0.26, 0.79, 9.11], [1.94, 0.79, 9.1], [1.09, 6.2, 9.07], [3.28, 7.73, 9.67], [1.1, 2.89, 9.95], [3.28, 0.85, 10.13], [1.09, 6.79, 10.72], [3.29, 4.77, 10.83], [1.09, 9.09, 11.24], [3.28, 1.47, 11.75], [4.12, 6.84, 11.77], [2.44, 6.84, 11.77], [1.09, 4.0, 12.07], [1.09, 5.73, 12.21], [4.12, 2.99, 12.32], [2.44, 2.99, 12.32], [0.25, 1.38, 12.94], [1.93, 1.38, 12.94], [3.28, 7.83, 13.05], [3.28, 0.37, 13.19], [0.25, 6.72, 13.49], [1.93, 6.72, 13.49], [1.09, 2.89, 13.51], [3.28, 4.47, 14.02], [1.09, 8.78, 14.41], [3.28, 6.78, 14.53], [1.09, 3.53, 15.13], [3.28, 1.53, 15.24], [1.09, 5.84, 15.63], [3.28, 7.42, 16.14], [4.12, 3.59, 16.16], [2.44, 3.59, 16.16], [1.09, 0.75, 16.47], [1.09, 2.48, 16.6], [4.12, 8.93, 16.71], [2.44, 8.93, 16.71], [0.25, 7.32, 17.34], [1.93, 7.32, 17.34], [3.28, 4.58, 17.44], [3.28, 6.31, 17.58], [0.25, 3.47, 17.89], [1.93, 3.47, 17.89], [1.09, 8.84, 17.9], [3.28, 1.22, 18.42], [1.09, 5.53, 18.81], [3.28, 3.53, 18.92], [1.09, 0.28, 19.52], [3.28, 7.47, 19.64], [1.09, 2.58, 20.03], [3.28, 4.17, 20.54], [4.12, 0.34, 20.56], [2.44, 0.34, 20.56], [1.09, 6.69, 20.86], [1.09, 8.43, 21.0], [4.12, 5.68, 21.11], [2.44, 5.68, 21.11], [0.25, 4.07, 21.73], [1.93, 4.07, 21.73], [3.28, 1.33, 21.84], [3.28, 3.06, 21.98], [0.25, 0.22, 22.28], [1.93, 0.22, 22.28], [1.09, 5.58, 22.3], [3.28, 7.19, 22.81], [1.09, 2.28, 23.26], [3.28, 0.29, 23.34], [1.07, 6.21, 23.91], [3.27, 4.23, 24.05], [1.1, 8.5, 24.45], [3.26, 0.93, 24.98], [4.1, 6.3, 24.94], [2.41, 6.3, 24.94], [1.07, 3.45, 25.33], [1.07, 5.19, 25.43], [4.09, 2.44, 25.57], [2.43, 2.44, 25.59], [0.25, 0.78, 26.14], [1.9, 0.78, 26.15], [3.26, 7.32, 26.18], [3.27, 9.04, 26.32], [0.24, 6.2, 26.69], [1.9, 6.2, 26.68], [1.05, 2.25, 26.69], [3.18, 3.98, 27.33], [1.02, 8.35, 27.6], [3.25, 6.2, 27.61], [1.1, 10.53, 6.62], [3.28, 17.26, 6.65], [1.05, 12.86, 6.54], [3.28, 13.99, 7.31], [4.1, 10.18, 7.35], [2.47, 10.17, 7.36], [1.09, 16.52, 7.56], [1.09, 18.26, 7.79], [4.12, 15.5, 7.85], [2.43, 15.5, 7.85], [0.25, 13.89, 8.52], [1.93, 13.88, 8.51], [3.28, 11.12, 8.68], [3.28, 12.86, 8.74], [0.26, 9.99, 9.11], [1.94, 9.99, 9.1], [1.09, 15.39, 9.07], [3.28, 16.92, 9.67], [1.1, 12.09, 9.95], [3.28, 10.04, 10.13], [1.09, 15.98, 10.72], [3.29, 13.97, 10.83], [1.09, 18.28, 11.24], [3.28, 10.67, 11.75], [4.12, 16.04, 11.77], [2.44, 16.04, 11.77], [1.09, 13.19, 12.07], [1.09, 14.93, 12.21], [4.12, 12.18, 12.32], [2.44, 12.18, 12.32], [0.25, 10.57, 12.94], [1.93, 10.57, 12.94], [3.28, 17.02, 13.05], [3.28, 9.56, 13.19], [0.25, 15.91, 13.49], [1.93, 15.91, 13.49], [1.09, 12.09, 13.51], [3.28, 13.67, 14.02], [1.09, 17.98, 14.41], [3.28, 15.97, 14.53], [1.09, 12.73, 15.13], [3.28, 10.72, 15.24], [1.09, 15.03, 15.63], [3.28, 16.61, 16.14], [4.12, 12.79, 16.16], [2.44, 12.79, 16.16], [1.09, 9.94, 16.47], [1.09, 11.68, 16.6], [4.12, 18.13, 16.71], [2.44, 18.13, 16.71], [0.25, 16.52, 17.34], [1.93, 16.52, 17.34], [3.28, 13.77, 17.44], [3.28, 15.51, 17.58], [0.25, 12.66, 17.89], [1.93, 12.66, 17.89], [1.09, 18.03, 17.9], [3.28, 10.42, 18.42], [1.09, 14.73, 18.81], [3.28, 12.72, 18.92], [1.09, 9.48, 19.52], [3.28, 16.67, 19.64], [1.09, 11.78, 20.03], [3.28, 13.36, 20.54], [4.12, 9.54, 20.56], [2.44, 9.54, 20.56], [1.09, 15.89, 20.86], [1.09, 17.62, 21.0], [4.12, 14.88, 21.11], [2.44, 14.88, 21.11], [0.25, 13.26, 21.73], [1.93, 13.26, 21.73], [3.28, 10.52, 21.84], [3.28, 12.26, 21.98], [0.25, 9.41, 22.28], [1.93, 9.41, 22.28], [1.09, 14.78, 22.3], [3.3, 16.38, 22.81], [1.12, 11.47, 23.26], [3.28, 9.5, 23.31], [1.12, 15.42, 23.91], [3.31, 13.43, 24.03], [1.1, 17.7, 24.43], [3.29, 10.18, 24.89], [4.15, 15.5, 24.94], [2.47, 15.49, 24.94], [1.11, 12.67, 25.3], [1.13, 14.38, 25.39], [4.13, 11.67, 25.54], [2.46, 11.66, 25.49], [0.25, 10.03, 26.09], [1.94, 10.02, 26.1], [3.3, 16.46, 26.21], [3.28, 18.19, 26.48], [0.3, 15.32, 26.65], [1.96, 15.32, 26.68], [1.14, 11.52, 26.68], [3.26, 13.04, 27.27], [1.15, 17.22, 27.76], [3.34, 15.32, 27.62], [2.39, 17.28, 50.35], [0.2, 16.09, 51.06], [0.2, 14.68, 48.85], [2.39, 13.17, 48.7], [2.39, 17.72, 46.56], [0.2, 16.21, 46.64], [0.2, 14.69, 44.46], [2.38, 13.18, 44.46], [2.38, 17.75, 42.32], [0.2, 16.25, 42.32], [0.2, 14.69, 40.17], [2.38, 13.18, 40.17], [2.38, 17.75, 38.02], [0.2, 16.25, 38.02], [0.2, 14.69, 35.88], [2.38, 13.18, 35.88], [2.46, 17.68, 33.76], [0.25, 16.16, 33.59], [4.37, 14.63, 31.39], [2.15, 13.06, 31.26], [3.26, 0.81, 28.74], [3.52, 16.31, 29.42], [2.39, 11.15, 50.35], [0.2, 9.96, 51.06], [0.2, 8.55, 48.85], [2.39, 7.04, 48.7], [2.39, 11.59, 46.56], [0.2, 10.08, 46.64], [0.2, 8.56, 44.46], [2.38, 7.05, 44.46], [2.38, 11.62, 42.32], [0.2, 10.12, 42.32], [0.2, 8.56, 40.17], [2.38, 7.05, 40.17], [2.38, 11.62, 38.02], [0.2, 10.12, 38.02], [0.2, 8.56, 35.88], [2.38, 7.05, 35.88], [2.27, 11.81, 33.63], [0.09, 10.34, 33.92], [0.27, 8.7, 31.95], [2.41, 7.16, 32.08], [1.49, 11.58, 29.08], [4.23, 9.59, 29.57], [2.39, 5.02, 50.35], [0.2, 3.83, 51.06], [0.2, 2.42, 48.85], [2.39, 0.91, 48.7], [2.39, 5.46, 46.56], [0.2, 3.95, 46.64], [0.2, 2.43, 44.46], [2.38, 0.92, 44.46], [2.38, 5.49, 42.32], [0.2, 3.99, 42.32], [0.2, 2.43, 40.17], [2.38, 0.92, 40.17], [2.38, 5.49, 38.02], [0.2, 3.99, 38.02], [0.2, 2.43, 35.88], [2.38, 0.92, 35.88], [2.45, 5.33, 33.94], [0.27, 3.92, 33.69], [0.51, 2.18, 31.81], [2.68, 0.84, 31.42], [3.04, 6.56, 29.73], [0.87, 2.84, 28.68]], "relaxed_positions_A": [[1.1, 1.34, 6.62], [3.28, 8.07, 6.65], [1.05, 3.66, 6.54], [3.28, 4.79, 7.31], [4.1, 0.98, 7.35], [2.47, 0.98, 7.36], [1.09, 7.32, 7.56], [1.09, 9.06, 7.79], [4.12, 6.3, 7.85], [2.43, 6.3, 7.85], [0.25, 4.69, 8.52], [1.93, 4.69, 8.51], [3.28, 1.93, 8.68], [3.28, 3.66, 8.74], [0.26, 0.79, 9.11], [1.94, 0.79, 9.1], [1.09, 6.2, 9.07], [3.28, 7.73, 9.67], [1.1, 2.89, 9.95], [3.28, 0.85, 10.13], [1.09, 6.79, 10.72], [3.29, 4.77, 10.83], [1.09, 9.09, 11.24], [3.28, 1.47, 11.75], [4.12, 6.84, 11.77], [2.44, 6.84, 11.77], [1.09, 4.0, 12.07], [1.09, 5.73, 12.21], [4.12, 2.99, 12.32], [2.44, 2.99, 12.32], [0.25, 1.38, 12.94], [1.93, 1.38, 12.94], [3.28, 7.83, 13.05], [3.28, 0.37, 13.19], [0.25, 6.72, 13.49], [1.93, 6.72, 13.49], [1.09, 2.89, 13.51], [3.28, 4.47, 14.02], [1.09, 8.78, 14.41], [3.28, 6.78, 14.53], [1.09, 3.53, 15.13], [3.28, 1.53, 15.24], [1.09, 5.84, 15.63], [3.28, 7.42, 16.14], [4.12, 3.59, 16.16], [2.44, 3.59, 16.16], [1.09, 0.75, 16.47], [1.09, 2.48, 16.6], [4.12, 8.93, 16.71], [2.44, 8.93, 16.71], [0.25, 7.32, 17.34], [1.93, 7.32, 17.34], [3.28, 4.58, 17.44], [3.28, 6.31, 17.58], [0.25, 3.47, 17.89], [1.93, 3.47, 17.89], [1.09, 8.84, 17.9], [3.28, 1.22, 18.42], [1.09, 5.53, 18.81], [3.28, 3.53, 18.92], [1.09, 0.28, 19.52], [3.28, 7.47, 19.64], [1.09, 2.58, 20.03], [3.28, 4.17, 20.54], [4.12, 0.34, 20.56], [2.44, 0.34, 20.56], [1.09, 6.69, 20.86], [1.09, 8.43, 21.0], [4.12, 5.68, 21.11], [2.44, 5.68, 21.11], [0.25, 4.07, 21.73], [1.93, 4.07, 21.73], [3.28, 1.33, 21.84], [3.28, 3.06, 21.98], [0.25, 0.22, 22.28], [1.93, 0.22, 22.28], [1.09, 5.58, 22.3], [3.28, 7.18, 22.82], [1.08, 2.28, 23.22], [3.28, 0.28, 23.33], [1.08, 6.22, 23.9], [3.27, 4.24, 24.06], [1.09, 8.5, 24.47], [3.27, 0.92, 24.96], [4.11, 6.29, 24.94], [2.42, 6.29, 24.94], [1.08, 3.45, 25.29], [1.08, 5.19, 25.4], [4.1, 2.45, 25.55], [2.43, 2.45, 25.57], [0.26, 0.79, 26.1], [1.91, 0.79, 26.1], [3.26, 7.3, 26.18], [3.27, 9.03, 26.34], [0.24, 6.21, 26.66], [1.9, 6.23, 26.66], [1.07, 2.26, 26.65], [3.26, 4.01, 27.35], [0.89, 8.35, 27.62], [3.26, 6.22, 27.62], [1.1, 10.53, 6.62], [3.28, 17.26, 6.65], [1.05, 12.86, 6.54], [3.28, 13.99, 7.31], [4.1, 10.18, 7.35], [2.47, 10.17, 7.36], [1.09, 16.52, 7.56], [1.09, 18.26, 7.79], [4.12, 15.5, 7.85], [2.43, 15.5, 7.85], [0.25, 13.89, 8.52], [1.93, 13.88, 8.51], [3.28, 11.12, 8.68], [3.28, 12.86, 8.74], [0.26, 9.99, 9.11], [1.94, 9.99, 9.1], [1.09, 15.39, 9.07], [3.28, 16.92, 9.67], [1.1, 12.09, 9.95], [3.28, 10.04, 10.13], [1.09, 15.98, 10.72], [3.29, 13.97, 10.83], [1.09, 18.28, 11.24], [3.28, 10.67, 11.75], [4.12, 16.04, 11.77], [2.44, 16.04, 11.77], [1.09, 13.19, 12.07], [1.09, 14.93, 12.21], [4.12, 12.18, 12.32], [2.44, 12.18, 12.32], [0.25, 10.57, 12.94], [1.93, 10.57, 12.94], [3.28, 17.02, 13.05], [3.28, 9.56, 13.19], [0.25, 15.91, 13.49], [1.93, 15.91, 13.49], [1.09, 12.09, 13.51], [3.28, 13.67, 14.02], [1.09, 17.98, 14.41], [3.28, 15.97, 14.53], [1.09, 12.73, 15.13], [3.28, 10.72, 15.24], [1.09, 15.03, 15.63], [3.28, 16.61, 16.14], [4.12, 12.79, 16.16], [2.44, 12.79, 16.16], [1.09, 9.94, 16.47], [1.09, 11.68, 16.6], [4.12, 18.13, 16.71], [2.44, 18.13, 16.71], [0.25, 16.52, 17.34], [1.93, 16.52, 17.34], [3.28, 13.77, 17.44], [3.28, 15.51, 17.58], [0.25, 12.66, 17.89], [1.93, 12.66, 17.89], [1.09, 18.03, 17.9], [3.28, 10.42, 18.42], [1.09, 14.73, 18.81], [3.28, 12.72, 18.92], [1.09, 9.48, 19.52], [3.28, 16.67, 19.64], [1.09, 11.78, 20.03], [3.28, 13.36, 20.54], [4.12, 9.54, 20.56], [2.44, 9.54, 20.56], [1.09, 15.89, 20.86], [1.09, 17.62, 21.0], [4.12, 14.88, 21.11], [2.44, 14.88, 21.11], [0.25, 13.26, 21.73], [1.93, 13.26, 21.73], [3.28, 10.52, 21.84], [3.28, 12.26, 21.98], [0.25, 9.41, 22.28], [1.93, 9.41, 22.28], [1.09, 14.78, 22.3], [3.29, 16.35, 22.82], [1.12, 11.45, 23.25], [3.29, 9.49, 23.31], [1.12, 15.41, 23.91], [3.31, 13.42, 24.04], [1.11, 17.68, 24.44], [3.28, 10.15, 24.91], [4.15, 15.49, 24.94], [2.47, 15.49, 24.94], [1.11, 12.66, 25.28], [1.12, 14.38, 25.4], [4.13, 11.66, 25.55], [2.45, 11.64, 25.48], [0.25, 10.02, 26.09], [1.93, 10.01, 26.11], [3.3, 16.47, 26.21], [3.28, 18.2, 26.45], [0.29, 15.35, 26.65], [1.95, 15.37, 26.67], [1.13, 11.51, 26.66], [3.12, 13.14, 27.18], [1.1, 17.23, 27.79], [3.33, 15.36, 27.64], [2.35, 17.29, 50.41], [0.16, 16.1, 51.12], [0.16, 14.69, 48.91], [2.35, 13.18, 48.76], [2.35, 17.73, 46.61], [0.16, 16.22, 46.69], [0.16, 14.7, 44.52], [2.34, 13.2, 44.52], [2.34, 17.77, 42.37], [0.16, 16.26, 42.37], [0.16, 14.7, 40.23], [2.34, 13.2, 40.23], [2.34, 17.77, 38.08], [0.16, 16.26, 38.08], [0.16, 14.7, 35.93], [2.34, 13.2, 35.93], [2.42, 17.64, 33.81], [0.21, 16.13, 33.65], [4.28, 14.64, 31.37], [2.06, 13.07, 31.27], [3.24, 0.86, 28.75], [3.48, 16.38, 29.44], [2.35, 11.16, 50.41], [0.16, 9.97, 51.12], [0.16, 8.56, 48.91], [2.35, 7.05, 48.76], [2.35, 11.6, 46.61], [0.16, 10.09, 46.69], [0.16, 8.57, 44.52], [2.34, 7.07, 44.52], [2.34, 11.64, 42.37], [0.16, 10.13, 42.37], [0.16, 8.57, 40.23], [2.34, 7.07, 40.23], [2.34, 11.64, 38.08], [0.16, 10.13, 38.08], [0.16, 8.57, 35.93], [2.34, 7.07, 35.93], [2.24, 11.85, 33.63], [0.06, 10.4, 34.03], [0.16, 8.84, 31.99], [2.3, 7.26, 32.08], [1.51, 11.53, 29.01], [4.08, 9.69, 29.61], [2.35, 5.03, 50.41], [0.16, 3.84, 51.12], [0.16, 2.43, 48.91], [2.35, 0.92, 48.76], [2.35, 5.47, 46.61], [0.16, 3.96, 46.69], [0.16, 2.44, 44.52], [2.34, 0.94, 44.52], [2.34, 5.51, 42.37], [0.16, 4.0, 42.37], [0.16, 2.44, 40.23], [2.34, 0.94, 40.23], [2.34, 5.51, 38.08], [0.16, 4.0, 38.08], [0.16, 2.44, 35.93], [2.34, 0.94, 35.93], [2.41, 5.42, 33.9], [0.22, 3.97, 33.78], [0.41, 2.07, 32.06], [2.59, 0.8, 31.56], [3.02, 6.78, 29.7], [1.0, 2.8, 28.67]], "largest_force_eV_per_A": 0.049}, "notes_on_the_results": {"warnings": ["Alone, the slab of MgB₄ has states deep in its gap, as a face that isn't fully reconstructed does. Its bare levels, the dipole and the work may therefore be far from a real surface's, and so may the line-up where the crystals hardly bond.", "In r²SCAN's narrower gaps the two crystals' bands overlap, so charge that passes between them may make the offsets too small.", "The joined cell has rearranged, moving an atom of Cd in CdSe by 1.9 Å, and another search could end elsewhere."]}, "run_times": ["structure search with the learned potential PET-MAD and D3 (266 atoms): 902 s on 16 vCPUs (AMD EPYC).", "r²SCAN+rVV10 potentials and edges of a bulk crystal in our DFT code, 2 runs (2 to 20 atoms): 4 to 6 s each on 16 vCPUs (AMD EPYC, Intel Xeon).", "HSE06 band edges of a bulk crystal in our DFT code, 2 runs (2 to 20 atoms): 6 to 11 s each on 16 vCPUs (AMD EPYC, Intel Xeon).", "r²SCAN+rVV10 relaxation of a slab in our DFT code, 3 runs (66 to 266 atoms): 90 to 3,299 s each on 16 vCPUs (AMD EPYC).", "r²SCAN+rVV10 single point of a slab in our DFT code, 3 runs (66 to 266 atoms): 101 to 649 s each on 16 vCPUs (AMD EPYC)."]}